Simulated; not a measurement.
{"title": "O dissolved in V₂N, between its sites and at its vacancies", "series": ["Light impurities in V₂N, at N vacancies", "Light impurities in V₂N, at V vacancies", "Light impurities in V₂N, between the sites", "O in conducting nitrides, at vacancies", "O in conducting nitrides, between the sites"], "method": "Plane-wave PAW DFT in VASP 6.6.1, in a neutral periodic cell of the ideal crystal, of fixed size, with no spin–orbit coupling. The supercells have no spin, though PBEsol tested the guest's main structures for a moment. The learned potentials PET-MAD-S 1.6 and PET-OMAD-S 1.0 proposed structures and shaped the optimiser's steps, and give none of the values. r²SCAN relaxed them with quicker settings: a coarse 2×2×2 k-mesh, a smearing of 0.2 eV, a cutoff of 400 eV, and softer PAW datasets, some with fewer semicore shells. Those also gave the guest's force constants, by central differences with the host held still. Its final energies are single points at 500 eV, with the recommended or harder datasets, on a 6×6×6 mesh in the coarse mesh's density (Harris's energy), extrapolated from a smearing of 0.1 eV to none. For those each structure was given any symmetry that it had within 0.1 Å, and stretched to those datasets' lattice, which was relaxed at 800 eV. r²SCAN+rVV10, PBEsol and RPBE gave single points at those structures on the coarse mesh, stretched to each one's own lattice (for r²SCAN+rVV10 only to first order, by the pressure), and take r²SCAN's correction for the mesh and its force constants. Each relaxed its own gases and elements.", "search": "Each potential relaxed the guest from starts all over the crystal and within 2.8 Å of each vacancy, and shook the lowest forms. Forms with a neighbour of another element in the vacancy, and the guest at that neighbour's site, were also sought. r²SCAN screened the unlike low ones by single points, and relaxed the likeliest. A lower form can be missed, and the guest meets no other defect or guest. Twenty random cases were searched again, harder and from another seed but with the same potentials. They gave no lower interstitial, and one trap that was 0.04 eV lower. ", "definitions": "A solution energy is that of putting one guest atom in the crystal, in the lowest form found, and is positive where that costs energy. It's static unless it has the zero-point energies, of the guest and the gas alone. At a vacancy the guest may take the empty site or lie beside it, and the removed atom joins its own pure element (N₂ gas; body-centred cubic V), so those energies are lower in a crystal that is poor in that element, and the sites are not for one equilibrium. A binding energy is that gained when an interstitial guest meets a vacancy that is already there. A solubility is the guests per host atom in equilibrium with 1 bar of each named gas, for an ideal gas and guests that don't meet. Above about −2 it only says how far the guest's activity must fall for the solution to be dilute, and any compound that the guest forms with the host would cap it. Values at a temperature count the guest's own harmonic vibrations and its equivalent places, but not the host's vibrations, expansion, melting or changes of phase, which can be worth a decade or two. A relaxation volume is the defect's swelling of the crystal at a fixed shape: the rise in the cell's pressure times its volume, over the bulk modulus for an even scaling of the perfect crystal. A free crystal's can differ much where the crystal is anisotropic or its atoms shift under pressure, and a small one even in sign. The strain energy is roughly what the even swelling would release, and hasn't been taken off.", "known_errors": "We found no sound measurement for this sort of guest and host, so these values are unchecked. In tests, a still finer mesh moved solution and binding energies by up to 0.07 eV (6%) in eight cases, harder datasets at 600 eV by up to 0.04 eV (1%) in six, and a self-consistent density moved five solution energies by up to 0.03 eV (1%). Seventeen metals' vacancies were within 3% of a second program's. The fine mesh's own correction can be 0.6 eV (20 to 60%), so the other methods, which borrow it, aren't wholly independent. The cell's size wasn't tested. Relaxation volumes come from the coarse mesh, and were up to 12% off for five interstitials, and probably about 20% for copper's vacancy, though one doubtful test gave 50%.", "host": {"name": "V₂N", "structure": "ε-Fe₂N type, a hexagonal metal with half its octahedral holes filled", "space_group": "P-31m (162)", "r²SCAN lattice constants, Å": [4.882, 4.882, 4.52], "r²SCAN bulk modulus, under a uniform stretch with no relaxation, GPa": 287, "supercell": "108 sites, about 11 Å or more from their images", "formation energy, eV per atom": {"r²SCAN": -1.08, "r²SCAN+rVV10": -1.13, "PBEsol": -1.12, "RPBE": -0.84}, "r²SCAN mean Bader charges, e": {"V": 0.87, "N": -1.75}}, "forms": {"as an interstitial": {"solution energy, eV": {"from O₂ gas": {"static": {"r²SCAN": -2.38, "r²SCAN+rVV10": -2.53, "PBEsol": -2.38, "RPBE": -1.64}, "with zero-point energies": {"r²SCAN": -2.34, "r²SCAN+rVV10": -2.48, "PBEsol": -2.34, "RPBE": -1.6}}, "from H₂O, leaving H₂": {"static": {"r²SCAN": 0.1, "r²SCAN+rVV10": -0.04, "PBEsol": 0.26, "RPBE": 0.72}, "with zero-point energies": {"r²SCAN": -0.1, "r²SCAN+rVV10": -0.25, "PBEsol": 0.05, "RPBE": 0.52}}}, "agreement": "r²SCAN, r²SCAN+rVV10, PBEsol and RPBE put the static solution energy from O₂ gas from -2.53 to -1.64 eV, a spread of 37% of r²SCAN's value.", "log₁₀ of the solubility in this form": {"under O₂": {"100 °C": {"r²SCAN": 26.4, "r²SCAN+rVV10": 28.4, "PBEsol": 26.7, "RPBE": 16.8}, "400 °C": {"r²SCAN": 12.4, "r²SCAN+rVV10": 13.5, "PBEsol": 12.6, "RPBE": 7.2}, "800 °C": {"r²SCAN": 6.0, "r²SCAN+rVV10": 6.7, "PBEsol": 6.2, "RPBE": 2.8}}, "under H₂O and H₂": {"100 °C": {"r²SCAN": -1.8, "r²SCAN+rVV10": 0.1, "PBEsol": -3.6, "RPBE": -9.9}, "400 °C": {"r²SCAN": -2.1, "r²SCAN+rVV10": -1.0, "PBEsol": -3.0, "RPBE": -6.5}, "800 °C": {"r²SCAN": -2.0, "r²SCAN+rVV10": -1.4, "PBEsol": -2.6, "RPBE": -4.8}}}, "r²SCAN's lowest form": {"form": "The guest lies 1.96 Å from the nearest site, which is one of V.", "guest's nearest atoms' distances, Å": {"V": [2.01, 2.01, 2.01, 2.01, 2.01, 2.01], "N": [2.41, 2.41]}, "guest's Bader charge, e": -1.33, "guest's Bader volume, Å³": 8.0, "quanta of the guest's vibrations, meV": [59, 59, 75], "relaxation volume, Å³": 4.3, "strain energy of the fixed cell, eV": 0.01, "atoms around the guest (x y z from it, Å)": "V 1.62 -0.02 1.19; V -0.79 1.41 1.19; V -0.83 -1.39 1.19; V 0.83 -1.39 -1.19; V 0.79 1.41 -1.19; V -1.62 -0.02 -1.19; N 0.00 0.00 2.41; N 0.00 0.00 -2.41; N 2.41 1.39 0.00; N 0.00 -2.79 0.00; N -2.41 1.39 0.00; V 1.66 -2.81 1.10; V 1.61 2.84 1.10; V 3.27 -0.03 -1.10; V -3.27 -0.03 1.10; V -1.61 2.84 -1.10; V -1.66 -2.81 -1.10"}, "other low forms": [{"static energy over that form, eV": {"r²SCAN": 0.07, "r²SCAN+rVV10": 0.07, "PBEsol": -0.02, "RPBE": 0.0}, "in r²SCAN": {"form": "The guest lies 1.89 Å from the nearest site, which is one of V. Site with no atom of its own within 0.7 Å: N (2.1 Å from the guest). An atom of N (4.3 Å from the guest) lies off the sites, or shares one.", "guest's nearest atoms' distances, Å": {"V": [1.97, 1.97, 1.97, 2.06, 2.06, 2.06], "N": [2.5]}, "guest's Bader charge, e": -1.36, "guest's Bader volume, Å³": 8.3, "quanta of the guest's vibrations, meV": [61, 61, 66], "relaxation volume, Å³": 4.3, "strain energy of the fixed cell, eV": 0.01, "atoms around the guest (x y z from it, Å)": "V 0.84 -1.43 -1.06; V 0.82 1.44 -1.06; V -1.66 -0.01 -1.06; V 1.62 -0.02 1.28; V -0.79 1.41 1.28; V -0.83 -1.39 1.28; N 0.00 0.00 2.50; N 2.43 1.40 0.13; N -0.01 -2.80 0.13; N -2.43 1.41 0.13; V 3.28 -0.03 -0.96; V -1.62 2.86 -0.96; V -1.67 -2.83 -0.96; V 1.65 -2.82 1.23; V 1.61 2.84 1.23; V -3.27 -0.02 1.23"}}, {"static energy over that form, eV": {"r²SCAN": 0.14, "r²SCAN+rVV10": 0.14, "PBEsol": 0.07, "RPBE": 0.08}, "in r²SCAN": {"form": "The guest is on a site of N, 0.17 Å from its centre. An atom of N (2.4 Å from the guest) lies off the sites, or shares one.", "guest's nearest atoms' distances, Å": {"V": [1.97, 1.97, 1.97, 2.07, 2.07, 2.07], "N": [2.41]}, "guest's Bader charge, e": -1.35, "guest's Bader volume, Å³": 8.3, "quanta of the guest's vibrations, meV": [59, 59, 67], "relaxation volume, Å³": 4.5, "strain energy of the fixed cell, eV": 0.02, "atoms around the guest (x y z from it, Å)": "V 1.67 -0.01 -1.05; V -0.83 1.45 -1.05; V -0.84 -1.44 -1.05; V 0.79 -1.43 1.28; V 0.84 1.40 1.28; V -1.63 0.03 1.28; N 0.00 0.00 2.41; N -2.44 -1.40 0.16; N 2.43 -1.41 0.16; N 0.01 2.81 0.16; V -3.29 -0.02 -1.00; V 1.66 -2.84 -1.00; V 1.63 2.85 -1.00"}}]}, "at the N vacancy": {"site": "N has 2 kinds of site, and its lowest vacancy found is on the Wyckoff site 2d alone, and on the site 1a with the guest, so the binding energy includes that move.", "lone vacancy's formation energy, eV": {"r²SCAN": 3.64, "r²SCAN+rVV10": 3.81, "PBEsol": 3.77, "RPBE": 2.86}, "solution energy, with the making of the vacancy, eV": {"from O₂ gas": {"static": {"r²SCAN": -0.82, "r²SCAN+rVV10": -0.81, "PBEsol": -0.66, "RPBE": -0.71}, "with zero-point energies": {"r²SCAN": -0.78, "r²SCAN+rVV10": -0.76, "PBEsol": -0.61, "RPBE": -0.67}}, "from H₂O, leaving H₂": {"static": {"r²SCAN": 1.66, "r²SCAN+rVV10": 1.68, "PBEsol": 1.98, "RPBE": 1.65}, "with zero-point energies": {"r²SCAN": 1.45, "r²SCAN+rVV10": 1.47, "PBEsol": 1.77, "RPBE": 1.45}}}, "binding energy, eV": {"static": {"r²SCAN": 2.08, "r²SCAN+rVV10": 2.09, "PBEsol": 2.05, "RPBE": 1.93}, "with zero-point energies": {"r²SCAN": 2.08, "r²SCAN+rVV10": 2.1, "PBEsol": 2.05, "RPBE": 1.93}}, "agreement": "r²SCAN, r²SCAN+rVV10, PBEsol and RPBE put the static binding energy from 1.93 to 2.09 eV, a spread of 8% of r²SCAN's value.", "log₁₀ of the vacancies per host atom that would trap half of the guests": {"100 °C": {"r²SCAN": -28.4, "r²SCAN+rVV10": -28.6, "PBEsol": -27.7, "RPBE": -25.9}, "400 °C": {"r²SCAN": -15.7, "r²SCAN+rVV10": -15.8, "PBEsol": -15.2, "RPBE": -14.2}, "800 °C": {"r²SCAN": -9.8, "r²SCAN+rVV10": -9.8, "PBEsol": -9.5, "RPBE": -8.8}}, "in r²SCAN": {"form": "The guest is on a site of N, 0.0 Å from its centre.", "guest's nearest atoms' distances, Å": {"V": [2.0, 2.0, 2.0, 2.0, 2.0, 2.0]}, "guest's Bader charge, e": -1.4, "guest's Bader volume, Å³": 8.4, "quanta of the guest's vibrations, meV": [62, 64, 64], "relaxation volume, Å³": 0.2, "strain energy of the fixed cell, eV": 0.0, "atoms around the guest (x y z from it, Å)": "V 0.83 -1.44 -1.11; V 0.83 1.44 -1.11; V -1.67 0.00 -1.11; V 1.67 0.00 1.11; V -0.83 -1.44 1.11; V -0.83 1.44 1.11; V -3.24 0.00 1.11; V -1.62 2.80 -1.11; V -1.62 -2.80 -1.11; V 1.62 2.80 1.11; V 1.62 -2.80 1.11; V 3.24 0.00 -1.11"}}, "at the V vacancy": {"lone vacancy's formation energy, eV": {"r²SCAN": 2.73, "r²SCAN+rVV10": 2.87, "PBEsol": 2.99, "RPBE": 2.48}, "solution energy, with the making of the vacancy, eV": {"from O₂ gas": {"static": {"r²SCAN": -0.71, "r²SCAN+rVV10": -0.71, "PBEsol": -0.41, "RPBE": -0.23}, "with zero-point energies": {"r²SCAN": -0.67, "r²SCAN+rVV10": -0.66, "PBEsol": -0.37, "RPBE": -0.18}}, "from H₂O, leaving H₂": {"static": {"r²SCAN": 1.77, "r²SCAN+rVV10": 1.78, "PBEsol": 2.22, "RPBE": 2.13}, "with zero-point energies": {"r²SCAN": 1.57, "r²SCAN+rVV10": 1.57, "PBEsol": 2.02, "RPBE": 1.94}}}, "binding energy, eV": {"static": {"r²SCAN": 1.06, "r²SCAN+rVV10": 1.06, "PBEsol": 1.03, "RPBE": 1.07}, "with zero-point energies": {"r²SCAN": 1.06, "r²SCAN+rVV10": 1.06, "PBEsol": 1.02, "RPBE": 1.06}}, "agreement": "r²SCAN, r²SCAN+rVV10, PBEsol and RPBE put the static binding energy from 1.03 to 1.07 eV, a spread of 4% of r²SCAN's value.", "log₁₀ of the vacancies per host atom that would trap half of the guests": {"100 °C": {"r²SCAN": -15.1, "r²SCAN+rVV10": -15.1, "PBEsol": -14.4, "RPBE": -14.8}, "400 °C": {"r²SCAN": -8.6, "r²SCAN+rVV10": -8.6, "PBEsol": -8.1, "RPBE": -8.4}, "800 °C": {"r²SCAN": -5.5, "r²SCAN+rVV10": -5.5, "PBEsol": -5.2, "RPBE": -5.4}}, "in r²SCAN": {"form": "The guest lies 1.94 Å from the nearest site, which is one of V. Site with no atom of its own within 0.7 Å: V (1.9 Å from the guest).", "guest's nearest atoms' distances, Å": {"V": [1.97, 1.98, 1.98, 2.0, 2.0], "N": [2.42, 2.42]}, "guest's Bader charge, e": -1.25, "guest's Bader volume, Å³": 9.1, "quanta of the guest's vibrations, meV": [53, 65, 76], "relaxation volume, Å³": 0.6, "strain energy of the fixed cell, eV": 0.0, "atoms around the guest (x y z from it, Å)": "V 0.81 1.37 -1.16; V 0.84 -1.34 -1.20; V -0.81 1.41 1.14; V 1.62 0.00 1.18; V -0.78 -1.38 1.22; N 0.02 0.03 2.42; N 0.07 0.02 -2.42; N -0.01 -2.75 -0.01; N -2.42 1.42 0.01; N 2.45 1.41 0.02; V -3.23 0.01 1.10; V 1.66 -2.79 1.11; V -1.66 -2.79 -1.13; V -1.61 2.85 -1.07; V 3.29 0.00 -1.09; V 1.63 2.85 1.12"}}}, "run_times": ["a perfect crystal, relaxed in r²SCAN in VASP, 3 runs (1 to 9 atoms): 64 to 2,169 s each on 32 vCPUs (AMD EPYC, Intel Xeon).", "a perfect crystal, relaxed in PBEsol in VASP, 2 runs (1 to 9 atoms): 40 to 711 s each on 32 vCPUs (AMD EPYC, Intel Xeon).", "a perfect crystal, relaxed in RPBE in VASP, 2 runs (1 to 9 atoms): 37 to 875 s each on 32 vCPUs (AMD EPYC, Intel Xeon).", "a perfect crystal, relaxed in r²SCAN+rVV10 in VASP, 2 runs (1 to 9 atoms): 111 to 1,196 s each on 32 vCPUs (AMD EPYC).", "a reference gas, relaxed in r²SCAN in VASP, with its vibrations, 4 runs (2 to 3 atoms): 197 to 478 s each on 16 vCPUs (AMD EPYC).", "a reference gas, relaxed in PBEsol in VASP, with its vibrations, 4 runs (2 to 3 atoms): 131 to 297 s each on 16 vCPUs (AMD EPYC, Intel Xeon).", "a reference gas, relaxed in RPBE in VASP, with its vibrations, 4 runs (2 to 3 atoms): 90 to 297 s each on 16 vCPUs (AMD EPYC, Intel Xeon).", "a reference gas, relaxed in r²SCAN+rVV10 in VASP, with its vibrations, 4 runs (2 to 3 atoms): 550 to 1,448 s each on 16 vCPUs (AMD EPYC).", "single points in r²SCAN and r²SCAN+rVV10 in VASP, with Bader charges by critic2, and r²SCAN's levels on the fine mesh, 13 runs (107 to 109 atoms): 3,119 to 11,153 s each on 32 vCPUs (AMD EPYC, Intel Xeon).", "a PBEsol single point in VASP, on the coarse mesh, 13 runs (107 to 109 atoms): 601 to 1,089 s each on 16 vCPUs (AMD EPYC, Intel Xeon).", "a RPBE single point in VASP, on the coarse mesh, 13 runs (107 to 109 atoms): 713 to 1,800 s each on 16 vCPUs (AMD EPYC, Intel Xeon).", "a search for forms and paths with the learned potential PET-MAD-S 1.6, which only proposes structures (109 atoms): 1,489 s on 8 vCPUs (Intel Xeon).", "a search for forms and paths with the learned potential PET-OMAD-S 1.0, which only proposes structures (109 atoms): 1,485 s on 8 vCPUs (AMD EPYC).", "the choice of the next runs, with any further paths from the learned potential PET-MAD-S 1.6, 9 runs: 2 to 583 s each on 4 vCPUs (AMD EPYC, Intel Xeon).", "a r²SCAN single point in VASP, to screen a proposed structure, 61 runs (107 to 109 atoms): 370 to 1,571 s each on 16 vCPUs (AMD EPYC, Intel Xeon).", "a r²SCAN relaxation in VASP, with the guest's force constants, 7 runs (108 to 109 atoms): 1,957 to 3,779 s each on 32 vCPUs (AMD EPYC, Intel Xeon).", "a r²SCAN search for a saddle in VASP, with the guest's force constants and a descent to its ends, 5 runs (109 atoms): 4,676 to 7,234 s each on 32 vCPUs (AMD EPYC, Intel Xeon).", "PBEsol single points in VASP, with and without spin, 4 runs (108 to 109 atoms): 1,535 to 2,037 s each on 16 vCPUs (AMD EPYC, Intel Xeon).", "a search for single sites' forms with the learned potential PET-MAD-S 1.6, which only proposes structures, 2 runs (107 atoms): 292 to 509 s each on 4 vCPUs (Intel Xeon).", "a search for single sites' forms with the learned potential PET-OMat-S 1.0, which only proposes structures, 2 runs (107 atoms): 285 to 390 s each on 4 vCPUs (Intel Xeon).", "a r²SCAN relaxation in VASP, 3 runs (107 atoms): 992 to 1,092 s each on 32 vCPUs (AMD EPYC).", "a search for the guest's forms at a vacancy with the learned potential PET-MAD-S 1.6, which only proposes structures, 4 runs (108 atoms): 245 to 712 s each on 8 vCPUs (AMD EPYC, Intel Xeon).", "a search for the guest's forms at a vacancy with the learned potential PET-OMAD-S 1.0, which only proposes structures, 2 runs (108 atoms): 186 to 237 s each on 8 vCPUs (AMD EPYC, Intel Xeon)."]}